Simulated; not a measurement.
{"material": "R3m BaTiO₃(11-20) on Pm-3m Mg₃NF₃(100)", "family": "junctions of semiconductors and insulators", "design": {"substrate": "Mg3NF3", "film": "BaTiO3 R3m", "fit": 1}, "method": "One abrupt interface between two stoichiometric slabs in vacuum, at 0 K, with the film strained to the substrate. Indices are on the axes of each space group's standard setting. Each crystal was relaxed beforehand in r²SCAN+rVV10 in VASP. The learned potential PET-MAD ranked its faces and endings, and with D3 chose the arrangement, and but for magnetic metals and some other magnets set the film's thinning and inner displacements and each slab's far face, which DFT holds as they are. r²SCAN+rVV10 in our DFT code (PAW, 480 eV, dipole correction) relaxed up to 6 Å on each side of the interface, and the same atoms of each slab alone, for up to three pairs of endings. The values are those of the pair with the highest work of separation less the cost of its two cuts, which is the potential's less what the bare slabs gain in DFT. Band edges are those of the unstrained bulk crystals in HSE06, plus any spin–orbit shift from r²SCAN in VASP, lined up by the atoms' potentials in each slab's middle, and followed to the interface along any field there.", "check_against_measurements": {"summary": "The valence offsets were compared with published measurements on 103 pairs, whatever face was measured, and the conduction offsets on 40, many of them derived from measured gaps. They were 0.91 and 0.93 eV off (root mean square). Half of the valence offsets were within 0.38 eV, but 19 missed by over 1 eV, and the worst by 3.9 eV. Sorted afterwards, those with a face that is said to be made neutral by a partly filled plane, or with a warning of a field, did no better than predicting no change, and those with a gap of over 6 eV were about 1.2 eV off. The work and the dipole are unchecked. About a fifth of the library was added after this comparison: most of its magnets, ordered alloys and semimetals, every crystal of over 24 atoms, and those with Pr, Nd or a noble gas.", "properties": {"valence offset": {"bar": "missed, with a mean error in a change of 0.92 eV, against a bar of 0.35 and 1.76 for predicting no change", "least_change_taken_as_resolved": "0.95 eV"}, "conduction offset": {"bar": "missed, with a mean error in a change of 0.70 eV, against a bar of 0.35 and 1.42 for predicting no change", "least_change_taken_as_resolved": "0.95 eV"}}}, "warnings": ["Nothing tests how far the two crystals would react in time, or whether this interface could be grown. Other faces, endings or oxygen contents can give very different values."], "caution": "Some of these results are doubtful; see the notes after them.", "substrate": {"formula": "Mg3NF3", "space_group": "Pm-3m", "lattice_lengths_A": [4.181, 4.181, 4.181], "face": "(100)", "cells_in_the_ending": 1, "outer_planes_before_relaxing": "Mg₂NF, MgF₂ at 2.1 Å", "on_the_relaxed_bare_face": "each element's outermost atom lies at a depth of 0.0 Å for F, 0.2 Å for Mg and 0.2 Å for N", "hse06_gap_eV": 5.48, "r2scan_rvv10_gap_without_spin_orbit_coupling_eV": 4.52, "spin_orbit_coupling_included": false, "bare_ionisation_energy_eV": 6.04, "bare_electron_affinity_eV": 0.56}, "film": {"formula": "BaTiO3", "space_group": "R3m", "lattice_lengths_A": [5.654, 5.654, 6.944], "face": "(11-20)", "cells_in_the_ending": 1, "outer_planes_before_relaxing": "O, BaTiO at 1.4 Å, O₂ at 2.8 Å (the cut goes through a plane of O₂, and leaves it partly filled, with O)", "on_the_relaxed_bare_face": "each element's outermost atom lies at a depth of 0.0 Å for O, 1.1 Å for Ba and 1.2 Å for Ti", "note": "The lattice lengths are the unstrained crystal's, and the bare levels the strained film's.", "hse06_gap_eV": 3.67, "r2scan_rvv10_gap_without_spin_orbit_coupling_eV": 2.6, "spin_orbit_coupling_included": true, "bare_ionisation_energy_eV": 6.93, "bare_electron_affinity_eV": 3.26}, "fit": "3 cells of BaTiO₃(11-20) on 4 of Mg₃NF₃(100), with [1-102] along [011], in 69.9 Å² and 245 atoms; the film is strained by +4.4% and −1.5% in the plane and +0.7% along its normal", "values": {"valence_offset_eV": -1.54, "conduction_offset_eV": -3.36, "work_of_separation_J_per_m2": 0.73, "shortest_distance_across_A": 2.02, "interface_dipole_eV": -0.65, "alignment": "staggered (type II), with the lower conduction edge in BaTiO₃ and the higher valence edge in Mg₃NF₃"}, "standard_errors": {}, "definitions": {"valence_offset_eV": "The film's valence edge less the substrate's.", "conduction_offset_eV": "The film's conduction edge less the substrate's.", "work_of_separation_J_per_m2": "The energy to part the interface into two relaxed slabs, with the film still strained.", "shortest_distance_across_A": "The shortest distance between an atom of the substrate and one of the film.", "interface_dipole_eV": "How far joining raises the film's levels against the substrate's, from where a common vacuum level puts them."}, "search": ["the learned potential PET-MAD, with D3's dispersion, relaxed 32 placings of 2 pairs of endings, and has a work of separation of 0.88 J/m² for this one", "Mg₃NF₃ ends, before relaxing and in one cell of its face, in Mg₂NF, MgF₂ at 2.1 Å", "BaTiO₃ ends, before relaxing and in one cell of its face, in O, BaTiO at 1.4 Å, O₂ at 2.8 Å (the cut goes through a plane of O₂, and leaves it partly filled, with O)"], "other_endings": ["in the same DFT with Mg₃NF₃ ending in MgF₂, Mg₂NF at 2.1 Å, which ranks 0.03 J/m² behind: valence offset −1.69 eV, conduction offset −3.51 eV, dipole −0.08 eV and work of separation 0.71 J/m², with a bare ionisation energy of 5.32 eV for Mg₃NF₃ and O–Mg nearest across (its joined cell's furthest atom, of Mg, moved 0.79 Å)"], "bonding": "shortest distance across 2.02 Å (O–Mg, the film's atom first); contacts within 1.17 times their covalent radii and 0.7 Å of both atoms' shortest: O–Mg 4.3 per nm² at 2.02–2.19 Å, Ba–F 1.4 per nm² at 2.96 Å, Ba–N 1.4 per nm² at 3.15 Å, Ba–Mg 4.3 per nm² at 3.69–3.77 Å", "structure": {"cell_A": [[4.181, 4.181, 0.0], [-8.362, 8.362, 0.0], [0.0, 0.0, 53.76]], "symbols": "Mg F F Mg Mg N F Mg F F Mg Mg N F Mg F F Mg Mg N F Mg F F Mg Mg N F Mg F F Mg Mg N F Mg F F Mg Mg N F Mg F F Mg Mg N F Mg F F Mg Mg N F Mg F F Mg Mg N F Mg F F Mg Mg N F Mg F F Mg Mg N F Mg F F Mg Mg N F Mg F F Mg Mg N F Mg F F Mg Mg N F Mg F F Mg Mg N F Mg F F Mg Mg N F Mg F F Mg Mg N F Mg F F Mg Mg N F Mg F F Mg Mg N F Mg F F Mg Mg N F O Ba Ti O O O Ba Ti O O O Ba Ti O O O Ba Ti O O O Ba Ti O O O Ba Ti O O O Ba Ti O O O Ba Ti O O O Ba Ti O O O Ba Ti O O O Ba Ti O O O Ba Ti O O O Ba Ti O O O Ba Ti O O O Ba Ti O O O Ba Ti O O O Ba Ti O O O Ba Ti O O O Ba Ti O O O Ba Ti O O O Ba Ti O O", "substrate_atoms": 140, "positions_from_the_learned_potential_A": [[-2.09, 6.27, 6.64], [-2.1, 4.18, 6.57], [-4.19, 6.27, 6.57], [-4.18, 6.27, 8.67], [-2.1, 4.18, 8.67], [-2.09, 6.27, 8.7], [-0.0, 8.36, 8.71], [-2.09, 6.27, 10.79], [-2.09, 4.18, 10.79], [-4.18, 6.27, 10.79], [-4.18, 6.27, 12.88], [-2.09, 4.18, 12.88], [-2.09, 6.27, 12.88], [-4.18, 4.18, 12.88], [-2.09, 6.27, 14.97], [-2.09, 4.18, 14.97], [-4.18, 6.27, 14.97], [-4.18, 6.27, 17.06], [-2.09, 4.18, 17.06], [-2.09, 6.27, 17.06], [-4.18, 4.18, 17.06], [-2.09, 6.27, 19.16], [-2.09, 4.18, 19.16], [-4.18, 6.27, 19.16], [-4.18, 6.28, 21.26], [-2.09, 4.18, 21.25], [-2.09, 6.28, 21.24], [-4.18, 4.18, 21.24], [-2.15, 6.27, 23.35], [-2.09, 4.19, 23.33], [-4.16, 6.29, 23.32], [-4.16, 6.2, 25.83], [-2.1, 4.17, 25.41], [-2.04, 6.28, 25.48], [0.02, 8.34, 25.44], [-2.09, 10.45, 6.64], [-2.1, 8.36, 6.57], [-4.19, 10.45, 6.57], [-4.18, 10.45, 8.67], [-2.1, 8.36, 8.67], [-2.09, 10.45, 8.7], [-4.18, 8.36, 8.71], [-2.09, 10.45, 10.79], [-2.09, 8.36, 10.79], [-4.18, 10.45, 10.79], [-4.18, 10.45, 12.88], [-2.09, 8.36, 12.88], [-2.09, 10.45, 12.88], [-4.18, 8.36, 12.88], [-2.09, 10.45, 14.97], [-2.09, 8.36, 14.97], [-4.18, 10.45, 14.97], [-4.18, 10.45, 17.06], [-2.09, 8.36, 17.06], [-2.09, 10.45, 17.06], [-4.18, 8.36, 17.06], [-2.09, 10.45, 19.16], [-2.09, 8.36, 19.16], [-4.18, 10.45, 19.16], [-4.18, 10.45, 21.3], [-2.09, 8.37, 21.27], [-6.27, 6.28, 21.26], [-4.18, 8.37, 21.24], [-6.19, 6.35, 23.4], [-2.11, 8.36, 23.35], [-4.21, 10.45, 23.39], [-4.16, 10.49, 25.43], [-2.07, 8.37, 25.38], [-2.08, 10.44, 25.46], [-4.13, 8.35, 25.98], [2.09, 2.09, 6.64], [-6.28, 8.36, 6.57], [-0.0, 2.09, 6.57], [-0.0, 2.09, 8.67], [-6.28, 8.36, 8.67], [2.09, 2.09, 8.7], [4.18, 4.18, 8.71], [2.09, 2.09, 10.79], [-6.28, 8.36, 10.79], [-0.0, 2.09, 10.79], [0.0, 2.09, 12.88], [-6.27, 8.36, 12.88], [2.09, 2.09, 12.88], [0.0, 0.0, 12.88], [2.09, 2.09, 14.97], [-6.27, 8.36, 14.97], [0.0, 2.09, 14.97], [0.0, 2.09, 17.06], [-6.27, 8.36, 17.06], [2.09, 2.09, 17.06], [0.0, 0.0, 17.06], [2.09, 2.09, 19.16], [-6.27, 8.36, 19.16], [0.0, 2.09, 19.16], [0.01, 2.09, 21.26], [-6.27, 8.37, 21.27], [-6.27, 10.45, 21.25], [-4.18, 12.54, 21.25], [2.02, 2.03, 23.42], [-6.26, 8.38, 23.35], [0.01, 2.09, 23.32], [-0.07, 2.15, 25.82], [-6.28, 8.36, 25.84], [2.09, 2.14, 25.59], [-0.01, 0.04, 25.69], [2.09, 6.27, 6.64], [2.08, 4.18, 6.57], [-0.0, 6.27, 6.57], [-0.0, 6.27, 8.67], [2.09, 4.18, 8.67], [2.09, 6.27, 8.7], [-0.0, 4.18, 8.71], [2.09, 6.27, 10.79], [2.09, 4.18, 10.79], [-0.0, 6.27, 10.79], [-0.0, 6.27, 12.88], [2.09, 4.18, 12.88], [-2.09, 2.09, 12.88], [0.0, 4.18, 12.88], [-2.09, 2.09, 14.97], [2.09, 4.18, 14.97], [-0.0, 6.27, 14.97], [-0.0, 6.27, 17.06], [2.09, 4.18, 17.06], [-2.09, 2.09, 17.06], [0.0, 4.18, 17.06], [-2.09, 2.09, 19.16], [2.09, 4.18, 19.16], [-0.0, 6.27, 19.16], [0.0, 6.27, 21.26], [2.09, 4.17, 21.27], [-2.08, 2.09, 21.24], [0.0, 4.18, 21.24], [-2.01, 2.09, 23.33], [2.1, 4.15, 23.33], [-0.01, 6.27, 23.3], [0.02, 6.29, 25.32], [2.1, 4.2, 25.36], [2.06, 6.26, 25.39], [-0.01, 4.22, 25.49], [-0.64, 2.99, 47.19], [-1.02, 5.39, 46.09], [-1.54, 2.09, 46.01], [0.92, 7.33, 46.09], [-0.78, 2.84, 44.56], [1.25, 4.88, 44.64], [-3.15, 3.27, 43.17], [0.41, 4.06, 43.22], [-1.12, 5.28, 43.21], [1.29, 4.91, 41.82], [-0.8, 2.82, 41.73], [-1.05, 5.37, 40.35], [-1.69, 1.97, 40.35], [0.98, 7.35, 40.35], [-0.8, 2.82, 38.97], [1.29, 4.91, 38.89], [-3.14, 3.28, 37.51], [0.4, 4.06, 37.51], [-1.11, 5.26, 37.51], [1.29, 4.91, 36.12], [-0.8, 2.82, 36.04], [-1.05, 5.37, 34.66], [-1.69, 1.97, 34.66], [0.98, 7.35, 34.66], [-0.81, 2.8, 33.28], [1.28, 4.9, 33.11], [-3.15, 3.24, 31.84], [0.38, 4.05, 31.74], [-1.15, 5.24, 31.76], [1.19, 4.84, 30.29], [-0.83, 2.79, 30.41], [-1.11, 5.35, 28.83], [-1.57, 2.0, 28.98], [0.91, 7.31, 28.91], [-0.59, 2.85, 27.76], [-3.43, 5.77, 47.19], [-3.81, 8.18, 46.09], [-4.33, 4.88, 46.01], [-1.87, 10.11, 46.09], [-3.56, 5.63, 44.56], [-1.53, 7.66, 44.64], [-5.94, 6.06, 43.17], [-2.38, 6.85, 43.22], [-3.91, 8.06, 43.21], [-1.5, 7.69, 41.82], [-3.59, 5.61, 41.73], [-3.84, 8.16, 40.35], [-4.48, 4.76, 40.35], [-1.81, 10.14, 40.35], [-3.59, 5.6, 38.97], [-1.5, 7.7, 38.89], [-5.93, 6.07, 37.51], [-2.39, 6.85, 37.51], [-3.9, 8.05, 37.51], [-1.5, 7.69, 36.12], [-3.59, 5.61, 36.04], [-3.84, 8.16, 34.66], [-4.48, 4.76, 34.66], [-1.81, 10.14, 34.66], [-3.59, 5.6, 33.28], [-1.48, 7.68, 33.13], [-5.95, 6.04, 31.89], [-2.4, 6.82, 31.79], [-3.9, 8.03, 31.77], [-1.53, 7.61, 30.31], [-3.58, 5.59, 30.42], [-3.89, 8.1, 28.95], [-4.46, 4.75, 29.1], [-1.98, 10.05, 29.11], [-3.82, 5.68, 27.76], [-6.22, 8.56, 47.19], [1.76, 2.61, 46.09], [-7.11, 7.67, 46.01], [3.7, 4.54, 46.09], [-6.35, 8.42, 44.56], [-4.32, 10.45, 44.64], [-0.36, 0.48, 43.17], [-5.17, 9.64, 43.22], [1.67, 2.49, 43.21], [-4.28, 10.48, 41.82], [-6.38, 8.39, 41.73], [1.74, 2.59, 40.35], [-7.27, 7.54, 40.35], [3.76, 4.56, 40.35], [-6.38, 8.39, 38.97], [-4.29, 10.48, 38.89], [-0.36, 0.5, 37.51], [-5.18, 9.63, 37.51], [1.67, 2.47, 37.51], [-4.28, 10.48, 36.12], [-6.38, 8.39, 36.04], [1.74, 2.59, 34.66], [-7.27, 7.54, 34.66], [3.76, 4.56, 34.66], [-6.37, 8.39, 33.28], [-4.28, 10.48, 33.15], [-0.39, 0.48, 31.84], [-5.22, 9.64, 31.8], [1.65, 2.46, 31.79], [-4.37, 10.44, 30.35], [-6.38, 8.38, 30.48], [1.79, 2.52, 28.8], [-7.2, 7.52, 29.13], [3.65, 4.5, 28.96], [-6.34, 8.35, 27.83]], "relaxed_positions_A": [[-2.09, 6.27, 6.64], [-2.1, 4.18, 6.57], [-4.19, 6.27, 6.57], [-4.18, 6.27, 8.67], [-2.1, 4.18, 8.67], [-2.09, 6.27, 8.7], [-0.0, 8.36, 8.71], [-2.09, 6.27, 10.79], [-2.09, 4.18, 10.79], [-4.18, 6.27, 10.79], [-4.18, 6.27, 12.88], [-2.09, 4.18, 12.88], [-2.09, 6.27, 12.88], [-4.18, 4.18, 12.88], [-2.09, 6.27, 14.97], [-2.09, 4.18, 14.97], [-4.18, 6.27, 14.97], [-4.18, 6.27, 17.06], [-2.09, 4.18, 17.06], [-2.09, 6.27, 17.06], [-4.18, 4.18, 17.06], [-2.09, 6.27, 19.16], [-2.09, 4.18, 19.16], [-4.18, 6.27, 19.16], [-4.18, 6.27, 21.25], [-2.09, 4.18, 21.24], [-2.1, 6.27, 21.25], [-4.18, 4.18, 21.26], [-2.15, 6.27, 23.35], [-2.09, 4.18, 23.35], [-4.17, 6.29, 23.36], [-4.17, 6.19, 25.79], [-2.1, 4.16, 25.4], [-2.03, 6.27, 25.5], [0.01, 8.34, 25.44], [-2.09, 10.45, 6.64], [-2.1, 8.36, 6.57], [-4.19, 10.45, 6.57], [-4.18, 10.45, 8.67], [-2.1, 8.36, 8.67], [-2.09, 10.45, 8.7], [-4.18, 8.36, 8.71], [-2.09, 10.45, 10.79], [-2.09, 8.36, 10.79], [-4.18, 10.45, 10.79], [-4.18, 10.45, 12.88], [-2.09, 8.36, 12.88], [-2.09, 10.45, 12.88], [-4.18, 8.36, 12.88], [-2.09, 10.45, 14.97], [-2.09, 8.36, 14.97], [-4.18, 10.45, 14.97], [-4.18, 10.45, 17.06], [-2.09, 8.36, 17.06], [-2.09, 10.45, 17.06], [-4.18, 8.36, 17.06], [-2.09, 10.45, 19.16], [-2.09, 8.36, 19.16], [-4.18, 10.45, 19.16], [-4.18, 10.45, 21.29], [-2.09, 8.37, 21.26], [-6.27, 6.28, 21.27], [-4.18, 8.37, 21.26], [-6.21, 6.34, 23.4], [-2.12, 8.35, 23.36], [-4.21, 10.44, 23.4], [-4.17, 10.48, 25.42], [-2.08, 8.36, 25.38], [-2.1, 10.42, 25.48], [-4.14, 8.33, 25.93], [2.09, 2.09, 6.64], [-6.28, 8.36, 6.57], [-0.0, 2.09, 6.57], [-0.0, 2.09, 8.67], [-6.28, 8.36, 8.67], [2.09, 2.09, 8.7], [4.18, 4.18, 8.71], [2.09, 2.09, 10.79], [-6.28, 8.36, 10.79], [-0.0, 2.09, 10.79], [0.0, 2.09, 12.88], [-6.27, 8.36, 12.88], [2.09, 2.09, 12.88], [0.0, 0.0, 12.88], [2.09, 2.09, 14.97], [-6.27, 8.36, 14.97], [0.0, 2.09, 14.97], [0.0, 2.09, 17.06], [-6.27, 8.36, 17.06], [2.09, 2.09, 17.06], [0.0, 0.0, 17.06], [2.09, 2.09, 19.16], [-6.27, 8.36, 19.16], [0.0, 2.09, 19.16], [0.01, 2.09, 21.25], [-6.27, 8.36, 21.26], [-6.27, 10.45, 21.27], [-4.18, 12.54, 21.26], [2.03, 2.03, 23.41], [-6.26, 8.38, 23.4], [0.01, 2.09, 23.37], [-0.07, 2.15, 25.76], [-6.29, 8.35, 25.8], [2.09, 2.14, 25.61], [-0.01, 0.04, 25.66], [2.09, 6.27, 6.64], [2.08, 4.18, 6.57], [-0.0, 6.27, 6.57], [-0.0, 6.27, 8.67], [2.09, 4.18, 8.67], [2.09, 6.27, 8.7], [-0.0, 4.18, 8.71], [2.09, 6.27, 10.79], [2.09, 4.18, 10.79], [-0.0, 6.27, 10.79], [0.0, 6.27, 12.88], [2.09, 4.18, 12.88], [-2.09, 2.09, 12.88], [0.0, 4.18, 12.88], [-2.09, 2.09, 14.97], [2.09, 4.18, 14.97], [0.0, 6.27, 14.97], [0.0, 6.27, 17.06], [2.09, 4.18, 17.06], [-2.09, 2.09, 17.06], [0.0, 4.18, 17.06], [-2.09, 2.09, 19.16], [2.09, 4.18, 19.16], [0.0, 6.27, 19.16], [-0.0, 6.27, 21.25], [2.09, 4.17, 21.25], [-2.08, 2.09, 21.25], [0.0, 4.18, 21.25], [-2.03, 2.08, 23.33], [2.1, 4.15, 23.34], [-0.01, 6.27, 23.3], [0.01, 6.28, 25.31], [2.1, 4.2, 25.35], [2.05, 6.25, 25.42], [-0.01, 4.21, 25.45], [-0.66, 2.98, 47.14], [-1.04, 5.39, 46.05], [-1.55, 2.08, 45.97], [0.9, 7.32, 46.04], [-0.79, 2.83, 44.51], [1.24, 4.87, 44.59], [-3.16, 3.26, 43.13], [0.39, 4.06, 43.17], [-1.13, 5.27, 43.17], [1.28, 4.9, 41.77], [-0.82, 2.81, 41.69], [-1.07, 5.37, 40.31], [-1.71, 1.96, 40.31], [0.96, 7.34, 40.31], [-0.81, 2.81, 38.93], [1.27, 4.9, 38.84], [-3.16, 3.27, 37.46], [0.38, 4.05, 37.46], [-1.13, 5.25, 37.46], [1.28, 4.9, 36.08], [-0.82, 2.81, 36.0], [-1.07, 5.37, 34.62], [-1.71, 1.96, 34.62], [0.96, 7.34, 34.62], [-0.82, 2.8, 33.25], [1.28, 4.91, 33.09], [-3.15, 3.24, 31.79], [0.38, 4.05, 31.69], [-1.15, 5.25, 31.74], [1.2, 4.85, 30.26], [-0.82, 2.81, 30.4], [-1.11, 5.38, 28.74], [-1.55, 2.03, 28.94], [0.94, 7.35, 28.91], [-0.56, 2.9, 27.76], [-3.44, 5.77, 47.14], [-3.83, 8.17, 46.05], [-4.34, 4.87, 45.97], [-1.88, 10.11, 46.04], [-3.58, 5.62, 44.51], [-1.55, 7.66, 44.59], [-5.95, 6.05, 43.13], [-2.39, 6.84, 43.17], [-3.92, 8.06, 43.17], [-1.51, 7.69, 41.77], [-3.6, 5.6, 41.69], [-3.85, 8.15, 40.31], [-4.49, 4.75, 40.31], [-1.83, 10.13, 40.31], [-3.6, 5.6, 38.93], [-1.51, 7.69, 38.84], [-5.94, 6.06, 37.46], [-2.4, 6.84, 37.46], [-3.92, 8.04, 37.46], [-1.51, 7.69, 36.08], [-3.6, 5.6, 36.0], [-3.85, 8.15, 34.62], [-4.49, 4.75, 34.62], [-1.83, 10.13, 34.62], [-3.6, 5.6, 33.25], [-1.49, 7.69, 33.11], [-5.95, 6.05, 31.85], [-2.39, 6.83, 31.74], [-3.9, 8.05, 31.74], [-1.52, 7.62, 30.28], [-3.57, 5.62, 30.41], [-3.85, 8.14, 28.87], [-4.44, 4.78, 29.08], [-1.95, 10.07, 29.11], [-3.79, 5.71, 27.75], [-6.23, 8.55, 47.14], [1.75, 2.6, 46.05], [-7.13, 7.66, 45.97], [3.69, 4.53, 46.04], [-6.36, 8.41, 44.51], [-4.34, 10.44, 44.59], [-0.37, 0.48, 43.13], [-5.18, 9.63, 43.17], [1.65, 2.48, 43.17], [-4.3, 10.47, 41.77], [-6.39, 8.38, 41.69], [1.72, 2.58, 40.31], [-7.28, 7.54, 40.31], [3.75, 4.56, 40.31], [-6.39, 8.38, 38.93], [-4.3, 10.48, 38.84], [-0.37, 0.49, 37.46], [-5.19, 9.63, 37.46], [1.66, 2.46, 37.46], [-4.3, 10.47, 36.08], [-6.39, 8.38, 36.0], [1.72, 2.58, 34.62], [-7.28, 7.54, 34.62], [3.75, 4.56, 34.62], [-6.38, 8.38, 33.26], [-4.29, 10.48, 33.13], [-0.39, 0.49, 31.8], [-5.21, 9.64, 31.75], [1.65, 2.47, 31.76], [-4.36, 10.46, 30.32], [-6.37, 8.4, 30.46], [1.81, 2.54, 28.72], [-7.18, 7.55, 29.09], [3.68, 4.54, 28.94], [-6.3, 8.38, 27.82]], "largest_force_eV_per_A": 0.047}, "notes_on_the_results": {"warnings": ["In the slab of BaTiO₃, the elements' potentials have shifted from the bulk's by amounts that differ by 0.40 eV, and their mean places its edges.", "BaTiO₃'s bare levels, and so the dipole, are those of its partly filled plane, and may be far from a real surface's. So may the line-up, where the crystals hardly bond."]}, "run_times": ["structure search with the learned potential PET-MAD and D3 (245 atoms): 473 s on 16 vCPUs (AMD EPYC).", "r²SCAN+rVV10 potentials and edges of a bulk crystal in our DFT code, 2 runs (5 to 7 atoms): 8 to 17 s each on 16 vCPUs (Intel Xeon).", "HSE06 band edges of a bulk crystal in our DFT code, 2 runs (5 to 7 atoms): 4 to 6 s each on 16 vCPUs (AMD EPYC, Intel Xeon).", "r²SCAN+rVV10 relaxation of a slab in our DFT code, 5 runs (105 to 245 atoms): 146 to 1,948 s each on 16 vCPUs (AMD EPYC, Intel Xeon).", "r²SCAN+rVV10 single point of a slab in our DFT code, 5 runs (105 to 245 atoms): 60 to 364 s each on 16 vCPUs (Intel Xeon)."]}